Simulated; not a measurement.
{"reaction": "BBr2CH2CH3 + Zn(C2H5)2 → BBr(CH2CH3)2 + Zn(C2H5)Br", "what": "Exchange of ligands in the gas: Br on B changes places with C2H5 on the Zn of Zn(C2H5)2.", "about": "One reaction of two uncharged molecules in the gas. The first is a precursor for atomic layer or chemical vapour deposition, a fragment of one or the product of its earlier exchanges, and the other a co-reactant, etchant, by-product or radical that it may meet. Such reactions run where doses overlap, and are only analogues of those on a surface. The reaction was listed by rule, so the same pair may react faster in another way, and its molecules may never have been made. Each is taken as a monomer, though some, such as BH3 and many of Al's, dimerise. Formulas show which atoms are joined, and no multiple bonds.", "method": {"program": "PySCF 2.15.1, in Gaussian basis sets with density fitting. Elements beyond Kr have scalar-relativistic core potentials, and lighter ones no relativity.", "search": "The learned potential OrbMol-v2 searched each molecule's shapes, conformers and spins. It sought the path from random guesses with the bonds half made, and by drawing the free molecules together, and followed each saddle down on both sides. Isomers of one complex are taken to interconvert freely.", "structures": "The lowest few forms of each molecule and the lowest path's saddles were relaxed in ωB97X-D3(BJ), in def2-TZVP with def2-SVP on C and H. So were that path's intermediates, and the reactants' complex and the deepest one where the potential binds them by over 34 kJ/mol, in one whole spin. That functional also gave the harmonic vibrations (by finite differences), the dipoles, the Mayer bond orders and the Hirshfeld charges, whose free atoms are spherical, spin-restricted Hartree–Fock ones.", "energies": "Single points on those structures in def2-TZVPD, with no counterpoise correction. ωB97M-V is the main method, and each molecule has the spin that is lowest in it. Open shells are unrestricted, and so is a singlet saddle, pair's complex or molecule with a partly filled d shell, where ωB97X-D3(BJ) finds that lower. Those states were tested for stability only in that functional, from which the others start. The d⁰ molecules of Cr, Ru and Os were tested too, unless a doubt says otherwise, but are taken as open shells only where all four functionals prefer that by 8 kJ/mol or more, since exact exchange favours it. Other singlet molecules are restricted and untested. r²SCAN has no exact exchange, and usually puts barriers too low. Spin–orbit coupling is left out, but for the levels of free O, OH and halogen atoms, which are from separate first-order PBE0 runs in our DFT code.", "CCSD(T)": "On restricted Hartree–Fock orbitals with a frozen core, in def2-TZVPP, plus MP2's change on going to def2-QZVPP. It isn't extrapolated to a complete basis. Transition metals' outer s and p shells, and the d shells of Ga to Br and In to I, are correlated in these valence bases with no counterpoise correction, which overbinds their saddles and complexes (by up to 26 kJ/mol, or 39%, in a few tests in MP2).", "thermal_terms": "Ideal gases at 1 bar, of rigid rotors with unscaled harmonic vibrations, each in one conformer. The entropy of modes under about 100 cm⁻¹ is damped by Grimme's formula. All the methods share these terms.", "rates": "Transition-state theory from the free reactants over each saddle, with Eckart's tunnelling. That is in series with their meeting, as hard spheres 5 Å across, and with the products' parting, by detailed balance with such a meeting (or for a single product, with its falling apart at kT/h). They're forward rates, in the limit of high pressure, with any complex in a steady state. An error of 10 kJ/mol changes one eightfold at 300 °C. The shared entropies' error can be tenfold too, and isn't in the spread."}, "known_errors": ["Against measurements on small molecules, ωB97M-V missed three of our five marks. Its reaction enthalpies are off by 7 kJ/mol on average (8%) in 27 cases with no transition metal, which passed, and by 20 (24%) in 14 with one, which missed. Its 16 rates of abstraction are off threefold on average, which passed. Its 12 other rates are off twentyfold, and their changes between like cases by 106%, which missed. The worst are its only two of transition metals: Ti(NMe2)4 with NH3 is ten million times too slow, for no known reason, and Fe(CO)4 with H2, which changes spin, 20,000 times too fast. Its 20 activation energies are off by 7 kJ/mol (42%), which missed. In that order CCSD(T), which lacks that Ti case, is off by 6%, 16%, elevenfold, eightfold and 21%. Four more cases have no calculated rate. Nearly all the rates are of silanes and germanes, and none is of Mo, W, Ru, Rh or Ir, nor of an exchange between centres, a silylation, an addition to an oxo or a transfer of O.", "In 47 random cases with a rate, most of them small, a separate search from other random starts gave one over ten times higher in 1 (2%), by 300,000 times, and over ten times lower in 2.", "DFT refines only the potential's lowest saddle for a stage, unless that fails. "], "molecules": {"BBr2CH2CH3": {"spin": "singlet", "reacting_bonds": ["B–Br 1.91 Å, order 1.33"], "charges_e": ["B +0.14"], "dipole_D": 1.62, "symmetry_number": 1}, "Zn(C2H5)2": {"spin": "singlet", "reacting_bonds": ["Zn–C 1.96 Å, order 0.97"], "charges_e": ["Zn +0.48"], "dipole_D": 0.13, "symmetry_number": 2}, "BBr(CH2CH3)2": {"spin": "singlet", "reacting_bonds": ["B–C 1.56 Å, order 1.15"], "charges_e": ["B +0.17"], "dipole_D": 1.91, "symmetry_number": 1}, "Zn(C2H5)Br": {"spin": "singlet", "reacting_bonds": ["Zn–Br 2.24 Å, order 1.04"], "charges_e": ["Zn +0.48"], "dipole_D": 2.51, "symmetry_number": 1}}, "reaction_enthalpy_at_298_K_kJ_mol": {"ωB97M-V": -122.2, "PW6B95-D3(BJ)": -121.3, "PBE0-D3(BJ)": -120.4, "r²SCAN-D4": -118.2, "CCSD(T)": -114.0, "range": "8.2 kJ/mol, 7% of their mean size", "signs": "agree"}, "of_which_zero_point_kJ_mol": 3.9, "reaction_entropy_at_298_K_J_mol_K": -11.2, "ωB97M-V_reaction_free_energy_at_1_bar_kJ_mol": {"100 °C": -118.1, "200 °C": -117.0, "300 °C": -115.9, "400 °C": -114.8}, "paths": [{"whole_spin": "singlet", "tries": 208, "path": "The lowest found. A lower one may exist.", "stages": [{"imaginary_mode_cm-1": "200i", "enthalpy_over_the_free_reactants_at_298_K_kJ_mol": {"ωB97M-V": -1.6, "PW6B95-D3(BJ)": -5.4, "PBE0-D3(BJ)": -3.9, "r²SCAN-D4": -5.1, "range": "3.8 kJ/mol, of values near zero", "signs": "too near zero to tell"}, "of_which_zero_point_kJ_mol": 4.1, "entropy_at_298_K_J_mol_K": -197.9, "parting": ["B–Br 1.95 Å, order 1.17", "Zn–C 2.01 Å, order 0.86"], "forming": ["B–C 2.59 Å, order 0.15", "Zn–Br 2.88 Å, order 0.15"], "other_bonds_between_the_two": ["Br–Zn 2.90 Å, order 0.15"], "charge_on_the_first_reactants_atoms_e": 0.03, "structure_Å": "C 0.00 0.00 0.00; H -0.42 0.22 0.99; H -0.36 -1.00 -0.31; H 1.10 -0.05 0.11; C -0.41 1.08 -1.02; H -0.07 2.07 -0.67; H -1.51 1.12 -1.10; B 0.22 0.75 -2.41; Br 2.09 1.20 -2.75; Br -0.45 -0.78 -3.42; Zn 0.15 1.64 -4.86; C -1.00 2.70 -3.61; H -0.87 3.65 -4.17; H -0.68 2.97 -2.59; C -2.48 2.29 -3.64; H -3.13 3.04 -3.15; H -2.85 2.16 -4.67; H -2.65 1.33 -3.13; C 0.96 1.05 -6.54; H 0.16 0.61 -7.16; H 1.32 1.93 -7.09; C 2.10 0.03 -6.38; H 1.77 -0.87 -5.82; H 2.49 -0.31 -7.35; H 2.95 0.45 -5.82"}], "lowest_complexes_found": [{"what": "the products' complex", "enthalpy_over_the_free_reactants_at_298_K_kJ_mol": {"ωB97M-V": -158.9, "PW6B95-D3(BJ)": -162.0, "PBE0-D3(BJ)": -162.5, "r²SCAN-D4": -156.3, "range": "6.2 kJ/mol, 4% of their mean size", "signs": "agree"}, "entropy_at_298_K_J_mol_K": -190.0, "parting": ["B–Br 2.19 Å, order 0.64", "Zn–C 3.51 Å, order 0.00"], "forming": ["B–C 1.59 Å, order 1.16", "Zn–Br 2.43 Å, order 0.64"], "other_bonds_between_the_two": ["Br–Zn 2.47 Å, order 0.57"], "charge_on_the_first_reactants_atoms_e": -0.15}]}], "rates": {"°C": [100, 200, 300, 400], "log10_rate_constant_cm3_per_molecule_and_s": {"ωB97M-V": [-16.6, -16.6, -16.5, -16.4], "PW6B95-D3(BJ)": [-16.1, -16.1, -16.1, -16.1], "PBE0-D3(BJ)": [-16.3, -16.3, -16.3, -16.2], "r²SCAN-D4": [-16.1, -16.2, -16.2, -16.2], "range": [0.5, 0.5, 0.4, 0.3]}, "ωB97M-V_log10_chance_per_collision": [-7.0, -7.0, -7.0, -7.0], "ωB97M-V_limited_at_300_°C_by": "a saddle", "ωB97M-V_tunnelling_factor_at_the_highest_saddle": [1.0, 1.0, 1.0, 1.0]}, "doubts": ["Some of these results are doubtful; see the notes after them."], "notes_on_the_results": {"doubts": ["Its highest saddle lies below the free reactants in electronic energy, where transition-state theory overstates the rate. No barrier was sought on the way into the complex before it."]}, "run_times": ["search over shapes, conformers and spins, with the learned potential OrbMol-v2, 4 runs (9 to 16 atoms): 22 to 49 s each on 4 vCPUs (AMD EPYC).", "ωB97X-D3(BJ) relaxations and vibrations, and single points in four functionals, in PySCF, 3 runs (10 to 16 atoms): 303 to 386 s each on 8 vCPUs (AMD EPYC).", "ωB97X-D3(BJ) relaxations and vibrations, and single points in four functionals, in PySCF (9 atoms): 320 s on 4 vCPUs (AMD EPYC).", "search for a reaction's path, with the learned potential OrbMol-v2, 2 runs (25 atoms): 922 to 1,178 s each on 16 vCPUs (AMD EPYC).", "ωB97X-D3(BJ) saddle search and vibrations, and single points in four functionals, in PySCF (25 atoms): 2,120 s on 16 vCPUs (AMD EPYC).", "ωB97X-D3(BJ) relaxation of a complex, its vibrations, and single points in four functionals, in PySCF (25 atoms): 3,075 s on 16 vCPUs (AMD EPYC).", "CCSD(T) in a triple-zeta basis, and MP2 in that and a quadruple-zeta one, in PySCF, 4 runs (9 to 16 atoms): 474 to 2,319 s each on 16 vCPUs (AMD EPYC, Intel Xeon)."]}